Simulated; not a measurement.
{"property": "segregation of a dopant, solute or vacancy to a planar fault", "host": "GaSb", "host_structure": "zinc-blende", "fault": "antiphase boundary on (1 1 0)", "guest": "Sc on a site of Ga, neutral", "series": ["Guests on sites of Ga at the antiphase boundary on (1 1 0) in zinc-blende GaSb"], "definition": "A segregation energy is that of the cell with the guest at a site, less that with it at the reference, 7.6 Å from the fault's middle. A negative one means that the fault binds the guest. The two elements change places across the boundary, so that as built like atoms bond, as many of each. The record is for this charge alone, which needn't be the stable one.", "method": "r²SCAN in VASP 6.6.1, with plane waves and PAW, in a fixed periodic cell of 128 sites, in which the faults lie 17 Å apart and the guest 10.6 Å from its images. The learned potential PET-MAD, which knows no charge, relaxed 16 starts, with the guest or its neighbours pushed off each site. r²SCAN relaxed every atom, from each ideal site, shaken and without symmetry. It took the PAW files Sb_GW, Ga and Sc_sv, and our own optimiser moved the atoms. Any Bader charges are critic2's, on VASP's grid, and any moments are within the PAW spheres. The plane waves had a cutoff of 350 eV, with Gaussian smearing of 0.01 eV, and energies are taken to zero width. The k-mesh was 2×2×1, shifted off Γ. Each final structure was run with and without spin, unless it had closed shells and a gap of over 0.4 eV, and the lower state kept. HSE06 and PBEsol repeated the main sites as single points on r²SCAN's structures, at 350 and 350 eV. The structures were scaled by 0.999 for PBEsol, which brings the pure host to that functional's own volume. HSE06 began from r²SCAN's spin, at the one k-point (¼, ¼, ¼) and with a coarser grid for the orbitals, and its energies add r²SCAN's change from those to its own mesh and grid. There is no spin–orbit coupling, and no vibration or temperature. Neighbours are listed out to 3.24 Å, or to 1.22 times the nearest one's distance if that is more. The clean fault's and the perfect crystal's values are from smaller cells, with their own meshes and cutoffs.", "known_errors": "No segregation energy has been checked against a measurement. Wider or longer cells moved ten guests' energies by 0.003 eV (3%) on average, and at most by 0.019. A search with about three times the starts, and harder shakes, changed one of 32 cases drawn at random by over 0.01 eV: an interstitial H, by 0.08. None of those guests had a lone pair. Any checks and tests that are quoted were made in another program, our DFT code, on like cells. On 33 cases in semiconductors, the two programs' segregation energies differed on average by 0.005 eV (2%) in r²SCAN and 0.004 (2%) in HSE06, and at most by 0.04 of 1.5 eV.", "segregation_energy_on_the_site_nearest_the_fault's_middle_eV": {"r2SCAN": 0.542, "HSE06": 0.531, "PBEsol": 0.496}, "agreement": "The methods agree on the sign. They span 0.046, or 9% of their mean size.", "lowest_site_near_the_fault": {"height_ang": -3.27, "segregation_energy_eV": {"r2SCAN": -0.035, "HSE06": -0.033, "PBEsol": -0.039}}, "sites": [{"height_ang": -0.99, "segregation_energy_eV": {"r2SCAN": 0.542, "HSE06": 0.531, "PBEsol": 0.496}, "r2SCAN": {"without_the_guest": {"neighbours_ang": "1 Ga at 2.433, 3 Sb at 2.671"}, "neighbours_ang": "1 Ga at 2.660, 3 Sb at 2.821", "move_off_the_site_ang": 0.17, "bader_charge_e": 1.5, "gap_on_a_mesh_that_misses_the_band_edges_eV": 1.09}}, {"height_ang": -3.27, "segregation_energy_eV": {"r2SCAN": -0.035, "HSE06": -0.033, "PBEsol": -0.039}, "r2SCAN": {"without_the_guest": {"neighbours_ang": "2 Sb at 2.652, 1 Sb at 2.658, 1 Sb at 2.670"}, "neighbours_ang": "2 Sb at 2.809, 1 Sb at 2.820, 1 Sb at 2.829", "move_off_the_site_ang": 0.05, "bader_charge_e": 1.5, "gap_on_a_mesh_that_misses_the_band_edges_eV": 1.14}}, {"height_ang": -5.43, "segregation_energy_eV": {"r2SCAN": -0.004}, "r2SCAN": {"without_the_guest": {"neighbours_ang": "4 Sb at 2.655"}, "neighbours_ang": "3 Sb at 2.811, 1 Sb at 2.816", "move_off_the_site_ang": 0.02, "bader_charge_e": 1.5, "gap_on_a_mesh_that_misses_the_band_edges_eV": 1.12}}, {"height_ang": -7.59, "role": "the reference", "stands_at_eV": 0.0, "r2SCAN": {"without_the_guest": {"neighbours_ang": "4 Sb at 2.656"}, "neighbours_ang": "3 Sb at 2.812, 1 Sb at 2.815", "move_off_the_site_ang": 0.01, "bader_charge_e": 1.5, "gap_on_a_mesh_that_misses_the_band_edges_eV": 1.14}}], "relaxation_volume_at_the_reference_from_the_cell's_pressure_r2SCAN_ang3": 15.3, "clean_fault_r2SCAN": {"energy_mJ_per_m2": 201, "expansion_along_the_normal_ang": 0.016, "volume_for_each_site_ang3": 28.86}, "perfect_crystal_r2SCAN": {"space_group": "F-43m (216)", "unstrained_cell_to_which_the_indices_refer": {"a_ang": 6.133, "b_ang": 6.133, "c_ang": 6.133, "alpha": 90.0, "beta": 90.0, "gamma": 90.0}, "bulk_modulus_at_fixed_shape_and_sites_GPa": 54, "unstrained_gap_on_its_own_denser_mesh_eV": 0.44}, "structures_r2SCAN": {"about": "The atoms are those nearest the guest, in Å from it, with z along the fault's normal.", "cell_ang": [[8.673, -6.133, 0.0], [8.673, 6.133, 0.0], [0.0, 0.0, 34.724]], "at_a_height_of_-0.99_ang": ["Sc 0.000 0.000 0.000", "Ga -0.002 -1.631 2.102", "Sb 2.354 1.552 -0.087", "Sb -2.355 1.552 -0.087", "Sb -0.001 -1.639 -2.297", "Sb -0.001 -0.191 4.365", "Sb 2.188 3.046 2.302", "Ga 4.397 -0.147 0.108", "Ga -4.399 -0.147 0.109", "Sb -2.191 3.046 2.301", "Ga -0.001 -0.036 -4.406", "Ga 2.190 -3.116 -2.224", "Ga -2.193 -3.116 -2.224", "Ga 2.209 3.113 -2.236", "Ga -2.211 3.112 -2.236", "Sb 2.177 -3.160 2.293", "Sb -2.179 -3.160 2.293"], "at_the_reference": ["Sc 0.000 0.000 0.000", "Sb 2.277 1.647 -0.015", "Sb -2.279 1.647 -0.015", "Sb -0.001 -1.601 -2.314", "Sb -0.001 -1.610 2.309", "Ga 4.370 0.030 -0.011", "Ga -4.371 0.027 -0.011", "Ga -0.001 0.044 4.377", "Ga 2.188 -3.092 2.197", "Ga -2.190 -3.092 2.196", "Ga -2.188 -3.086 -2.220", "Ga 2.186 -3.086 -2.221", "Ga 2.198 3.122 2.183", "Ga -2.199 3.122 2.183", "Ga 2.198 3.123 -2.211", "Ga -0.001 0.010 -4.414", "Ga -2.198 3.124 -2.212"]}, "run_times": ["r²SCAN relaxation of the perfect crystal, in VASP (2 atoms): 129 s on 16 vCPUs (AMD EPYC).", "a search of a boundary's structures on the learned potential PET-MAD (32 atoms): 47 s on 16 vCPUs (AMD EPYC).", "r²SCAN relaxation of a fault, with single points of it and of the perfect crystal, in VASP (32 atoms): 2,581 s on 32 vCPUs (AMD EPYC).", "a search of a guest's sites and forms on the learned potential PET-MAD (128 atoms): 57 s on 16 vCPUs (Intel Xeon).", "r²SCAN runs of the wide cell without a guest, in VASP, 2 runs (128 atoms): 598 to 2,312 s each on 32 vCPUs (AMD EPYC).", "r²SCAN relaxation and single point of a guest at one site, in VASP, 4 runs (128 atoms): 1,001 to 2,095 s each on 32 vCPUs (AMD EPYC, Intel Xeon).", "HSE06 single points on r²SCAN's structures, in VASP, 3 runs (128 atoms): 972 to 1,426 s each on 32 vCPUs (AMD EPYC, Intel Xeon).", "PBEsol search for the perfect crystal's volume, in VASP (2 atoms): 32 s on 16 vCPUs (AMD EPYC).", "PBEsol single points on r²SCAN's structures, in VASP, 3 runs (128 atoms): 174 to 251 s each on 32 vCPUs (AMD EPYC)."]}